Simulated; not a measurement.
{"formula": "Ce3AsS5Cl2", "space_group": "Cc", "property": "magnetic ground state among collinear orders", "method": {"name": "r²SCAN", "program": "dft", "known_error": "On compounds of Ce, Yb and the actinides in our tests, it told rightly whether a magnet has a net moment or is an antiferromagnet in 29 of 41, and gave moments to 30 of 43 that have no magnetic order. Its competing phases and elements may have used any of our builds. Put on one zero, their energies agreed within 0.13 meV per atom in nine of ten, but about one magnetic run in fifty ended in another state."}, "notes": ["The moments are spins alone, and a site's is that within a sphere whose radius is about 0.4 of its atom's shortest bond.", "A label such as Ce1 counts that element's sites, in the structure's order.", "r²SCAN leaves the 4f electron of trivalent Ce at the Fermi level, which can make an insulator a metal. A partly filled 4f shell has several states in r²SCAN, and a calculation can end in one that is up to 0.1 eV per atom above the lowest.", "The moment on Ce is the spin alone, without the orbital moment, which opposes the spin and is usually larger."], "caution": "Some of these results are doubtful; see the notes after them.", "structure": {"cell": {"a": 22.076, "b": 7.002, "c": 7.081, "beta": 98.93}, "sites": [["Ce", "4a", 0, 0.2023, 0], ["Ce", "4a", 0.1532, 0.2082, 0.6487], ["Ce", "4a", 0.2996, 0.2116, 0.1354], ["As", "4a", 0.4537, 0.189, 0.9454], ["S", "4a", 0.0308, 0.4237, 0.6663], ["S", "4a", 0.0731, 0.0537, 0.3299], ["S", "4a", 0.2293, 0.0534, 0.3941], ["S", "4a", 0.3864, 0.0509, 0.4735], ["S", "4a", 0.4185, 0.4158, 0.1305], ["Cl", "4a", 0.1606, 0.3893, 0.0167], ["Cl", "4a", 0.2846, 0.398, 0.7681]], "relaxed_in": "r²SCAN", "starting_structure": "a guess, made by putting other elements into another crystal's structure, and relaxing or resizing it with learned potentials"}, "values": {"magnetic_order": "ferromagnetic", "kind_of_order_is_decided_in_this_method": false, "net_moment_μB_per_formula_unit": 3.0, "magnetisation_T": 0.13, "site_moments_μB": {"Ce1": 0.98, "Ce2": 0.99, "Ce3": 0.98}, "list_of_orders": [{"order": "spins opposed in half of the Ce2–Ce3 pairs at 4.34 Å, half at 4.38 Å, half of the Ce1–Ce2 pairs at 4.44 Å, none of the Ce1–Ce3 pairs at 4.80 Å, half of the Ce2–Ce3 pairs at 5.22 Å, half of the Ce1–Ce2 pairs at 5.26 Å and all of the Ce3–Ce3 pairs at 5.37 Å", "energy_meV_per_magnetic_atom": -6.9}, {"order": "spins opposed in none of the Ce2–Ce3 pairs at 4.34 Å, none at 4.38 Å, half of the Ce1–Ce2 pairs at 4.44 Å, half of the Ce1–Ce3 pairs at 4.80 Å, none of the Ce2–Ce3 pairs at 5.22 Å, half of the Ce1–Ce2 pairs at 5.26 Å and none of the Ce3–Ce3 pairs at 5.37 Å", "energy_meV_per_magnetic_atom": -6.9}, {"order": "spins opposed in half of the Ce2–Ce3 pairs at 4.34 Å, half at 4.38 Å, half of the Ce1–Ce2 pairs at 4.44 Å, all of the Ce1–Ce3 pairs at 4.80 Å, half of the Ce2–Ce3 pairs at 5.22 Å, half of the Ce1–Ce2 pairs at 5.26 Å and all of the Ce3–Ce3 pairs at 5.37 Å", "energy_meV_per_magnetic_atom": -6.9}, {"order": "parallel spins", "energy_meV_per_magnetic_atom": 0}]}, "ground_state": {"method": "r²SCAN", "program": "dft", "energy_above_hull_meV_per_atom": 0}, "notes_on_the_results": {"notes": ["By their coarse meshes of k-points, the list's energies can be several meV off.", "The magnetic order is undecided, since the runs disagree on how the lowest states rank. One of them has a net moment of 2.0 μB per formula unit, and the values are for another. The pairs that S bridges at over 140° are Ce–S–Ce at 5.80 Å (156°) and 5.88 Å (154°).", "This is the lowest state found from 33 collinear starts. The list's distances and energies, per Ce, are from rougher runs with fewer k-points, on the structure relaxed from parallel spins. With the two compared states relaxed and with the full k-points, the best other state lies within 0.1 meV per Ce of it. The list leaves out further states, from −6.7 up.", "Beside the open 4f shell of trivalent Ce, the gap in r²SCAN usually opens at the 4f levels, and one of this size was typically a third of HSE06's in our tests."]}}